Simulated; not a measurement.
{"material": "Ibam SiS₂(110) on P-3m1 SnSe₂(0001)", "family": "junctions of semiconductors and insulators", "design": {"substrate": "SnSe2", "film": "SiS2", "fit": 1}, "method": "One abrupt interface between two stoichiometric slabs in vacuum, at 0 K, with the film strained to the substrate. Indices are on the axes of each space group's standard setting. Each crystal was relaxed beforehand in r²SCAN+rVV10 in VASP. The learned potential PET-MAD ranked its faces and endings, and with D3 chose the arrangement, and but for magnetic metals and some other magnets set the film's thinning and inner displacements and each slab's far face, which DFT holds as they are. r²SCAN+rVV10 in our DFT code (PAW, 480 eV, dipole correction) relaxed up to 6 Å on each side of the interface, and the same atoms of each slab alone, for up to three pairs of endings. The values are those of the pair with the highest work of separation less the cost of its two cuts, which is the potential's less what the bare slabs gain in DFT. Band edges are those of the unstrained bulk crystals in HSE06, plus any spin–orbit shift from r²SCAN in VASP, lined up by the atoms' potentials in each slab's middle, and followed to the interface along any field there.", "check_against_measurements": {"summary": "The valence offsets were compared with published measurements on 103 pairs, whatever face was measured, and the conduction offsets on 40, many of them derived from measured gaps. They were 0.91 and 0.93 eV off (root mean square). Half of the valence offsets were within 0.38 eV, but 19 missed by over 1 eV, and the worst by 3.9 eV. Sorted afterwards, those with a face that is said to be made neutral by a partly filled plane, or with a warning of a field, did no better than predicting no change, and those with a gap of over 6 eV were about 1.2 eV off. The work and the dipole are unchecked. About a fifth of the library was added after this comparison: most of its magnets, ordered alloys and semimetals, every crystal of over 24 atoms, and those with Pr, Nd or a noble gas.", "properties": {"valence offset": {"bar": "missed, with a mean error in a change of 0.92 eV, against a bar of 0.35 and 1.76 for predicting no change", "least_change_taken_as_resolved": "0.95 eV"}, "conduction offset": {"bar": "missed, with a mean error in a change of 0.70 eV, against a bar of 0.35 and 1.42 for predicting no change", "least_change_taken_as_resolved": "0.95 eV"}}}, "known_limit": "Our DFT code often warns that a k-mesh, which is shifted off Γ, lacks the crystal's symmetry. For 107 bulk crystals with that warning, the HSE06 gaps were within 0.1 eV of VASP's. Its effect on the slabs is untested.", "warnings": ["Nothing tests how far the two crystals would react in time, or whether this interface could be grown. Other faces, endings or oxygen contents can give very different values."], "substrate": {"formula": "SnSe2", "space_group": "P-3m1", "lattice_lengths_A": [3.835, 3.835, 6.22], "face": "(0001)", "cells_in_the_ending": 1, "outer_planes_before_relaxing": "Se, Sn at 1.6 Å", "on_the_relaxed_bare_face": "each element's outermost atom lies at a depth of 0.0 Å for Se and 1.6 Å for Sn", "hse06_gap_eV": 1.27, "r2scan_rvv10_gap_without_spin_orbit_coupling_eV": 0.89, "spin_orbit_coupling_included": true, "bare_ionisation_energy_eV": 6.45, "bare_electron_affinity_eV": 5.19}, "film": {"formula": "SiS2", "space_group": "Ibam", "lattice_lengths_A": [5.58, 9.494, 5.525], "face": "(110)", "cells_in_the_ending": 1, "outer_planes_before_relaxing": "S, S at 1.1 Å, Si₂ at 1.6 Å, S at 2.0 Å", "on_the_relaxed_bare_face": "each element's outermost atom lies at a depth of 0.0 Å for S and 1.6 Å for Si", "note": "The lattice lengths are the unstrained crystal's, and the bare levels the strained film's.", "hse06_gap_eV": 3.88, "r2scan_rvv10_gap_without_spin_orbit_coupling_eV": 3.13, "spin_orbit_coupling_included": false, "bare_ionisation_energy_eV": 6.88, "bare_electron_affinity_eV": 3.0}, "fit": "5 cells of SiS₂(110) on 12 of SnSe₂(0001), with [1-13] along [5-4-10], in 152.8 Å² and 264 atoms; the film is strained by +2.2% and −1.7% in the plane and +0.0% along its normal", "values": {"valence_offset_eV": -0.47, "conduction_offset_eV": 2.14, "work_of_separation_J_per_m2": 0.15, "shortest_distance_across_A": 3.32, "interface_dipole_eV": -0.05, "alignment": "straddling (type I), with the lower conduction edge in SnSe₂ and the higher valence edge in SnSe₂"}, "standard_errors": {}, "definitions": {"valence_offset_eV": "The film's valence edge less the substrate's.", "conduction_offset_eV": "The film's conduction edge less the substrate's.", "work_of_separation_J_per_m2": "The energy to part the interface into two relaxed slabs, with the film still strained.", "shortest_distance_across_A": "The shortest distance between an atom of the substrate and one of the film.", "interface_dipole_eV": "How far joining raises the film's levels against the substrate's, from where a common vacuum level puts them."}, "search": ["the learned potential PET-MAD, with D3's dispersion, relaxed 32 placings, and has a work of separation of 0.15 J/m² for this one", "SnSe₂ ends, before relaxing and in one cell of its face, in Se, Sn at 1.6 Å", "SiS₂ ends, before relaxing and in one cell of its face, in S, S at 1.1 Å, Si₂ at 1.6 Å, S at 2.0 Å"], "other_endings": [], "bonding": "shortest distance across 3.32 Å (S–Se, the film's atom first); contacts within 1.17 times their covalent radii and 0.7 Å of both atoms' shortest: none", "structure": {"cell_A": [[-1.917, 9.962, 0.0], [-15.338, 0.0, 0.0], [0.0, 0.0, 56.0]], "symbols": "Se Sn Se Se Sn Se Se Sn Se Se Sn Se Se Sn Se Se Sn Se Se Sn Se Se Sn Se Se Sn Se Se Sn Se Se Sn Se Se Sn Se Se Sn Se Se Sn Se Se Sn Se Se Sn Se Se Sn Se Se Sn Se Se Sn Se Se Sn Se Se Sn Se Se Sn Se Se Sn Se Se Sn Se Se Sn Se Se Sn Se Se Sn Se Se Sn Se Se Sn Se Se Sn Se Se Sn Se Se Sn Se Se Sn Se Se Sn Se Se Sn Se Se Sn Se Se Sn Se Se Sn Se Se Sn Se Se Sn Se Se Sn Se Se Sn Se Se Sn Se Se Sn Se Se Sn Se Se Sn Se Se Sn Se Se Sn Se S S Si Si S S S S Si Si S S S S Si Si S S S S Si Si S S S S Si Si S S S S Si Si S S S S Si Si S S S S Si Si S S S S Si Si S S S S Si Si S S S S Si Si S S S S Si Si S S S S Si Si S S S S Si Si S S S S Si Si S S S S Si Si S S S S Si Si S S S S Si Si S S S S Si Si S S S S Si Si S S", "substrate_atoms": 144, "positions_from_the_learned_potential_A": [[-9.58, 1.11, 6.78], [-11.5, 0.0, 8.34], [-11.5, 2.22, 9.92], [-9.59, 1.11, 12.95], [-11.5, 0.0, 14.53], [-11.5, 2.21, 16.1], [-9.59, 1.11, 19.17], [-11.5, 0.0, 20.75], [-11.5, 2.21, 22.32], [-9.6, 1.1, 25.37], [-13.43, 9.95, 26.95], [-11.51, 2.21, 28.52], [-11.5, 4.43, 6.78], [-13.41, 3.32, 8.34], [-13.42, 5.54, 9.92], [-11.5, 4.43, 12.95], [-13.42, 3.32, 14.53], [-13.42, 5.53, 16.1], [-11.5, 4.43, 19.17], [-13.42, 3.32, 20.75], [-13.42, 5.53, 22.32], [-11.52, 4.39, 25.33], [-13.42, 3.31, 26.93], [-13.41, 5.53, 28.49], [-13.41, 7.75, 6.78], [-15.33, 6.64, 8.34], [-15.33, 8.86, 9.92], [-13.42, 7.75, 12.95], [-15.34, 6.64, 14.53], [-15.34, 8.86, 16.1], [-13.42, 7.75, 19.17], [-15.34, 6.64, 20.75], [-15.34, 8.86, 22.32], [-13.45, 7.76, 25.35], [-15.34, 6.63, 26.95], [-15.35, 8.85, 28.51], [-5.74, 1.11, 6.78], [-7.66, 0.0, 8.34], [-7.66, 2.22, 9.92], [-5.75, 1.11, 12.95], [-7.67, 0.0, 14.53], [-7.67, 2.21, 16.1], [-5.75, 1.11, 19.17], [-7.67, 0.0, 20.75], [-7.67, 2.21, 22.32], [-5.76, 1.12, 25.36], [-9.58, 9.96, 26.92], [-7.68, 2.21, 28.52], [-7.66, 4.43, 6.78], [-9.58, 3.32, 8.34], [-9.58, 5.54, 9.92], [-7.67, 4.43, 12.95], [-9.59, 3.32, 14.53], [-9.59, 5.53, 16.1], [-7.67, 4.43, 19.17], [-9.59, 3.32, 20.75], [-9.59, 5.53, 22.32], [-7.67, 4.42, 25.36], [-9.59, 3.31, 26.93], [-9.63, 5.55, 28.43], [-9.58, 7.75, 6.78], [-11.5, 6.64, 8.34], [-11.5, 8.86, 9.92], [-9.59, 7.75, 12.95], [-11.5, 6.64, 14.53], [-11.5, 8.86, 16.1], [-9.59, 7.75, 19.17], [-11.5, 6.64, 20.75], [-11.5, 8.86, 22.32], [-9.58, 7.76, 25.32], [-11.51, 6.63, 26.85], [-11.49, 8.82, 28.46], [-1.91, 1.11, 6.78], [-3.83, 0.0, 8.34], [-3.83, 2.22, 9.92], [-1.92, 1.11, 12.95], [-3.83, 0.0, 14.53], [-3.83, 2.21, 16.1], [-1.92, 1.11, 19.17], [-3.83, 0.0, 20.75], [-3.83, 2.21, 22.32], [-1.93, 1.1, 25.32], [-3.84, 0.0, 26.91], [-3.81, 2.22, 28.48], [-3.83, 4.43, 6.78], [-5.74, 3.32, 8.34], [-5.75, 5.54, 9.92], [-3.83, 4.43, 12.95], [-5.75, 3.32, 14.53], [-5.75, 5.53, 16.1], [-3.83, 4.43, 19.17], [-5.75, 3.32, 20.75], [-5.75, 5.53, 22.32], [-3.86, 4.44, 25.37], [-5.76, 3.32, 26.95], [-5.78, 5.54, 28.52], [-5.74, 7.75, 6.78], [-7.66, 6.64, 8.34], [-7.66, 8.86, 9.92], [-5.75, 7.75, 12.95], [-7.67, 6.64, 14.53], [-7.67, 8.86, 16.1], [-5.75, 7.75, 19.17], [-7.67, 6.64, 20.75], [-7.67, 8.86, 22.32], [-5.74, 7.74, 25.36], [-7.68, 6.64, 26.91], [-7.67, 8.85, 28.49], [-13.41, 1.11, 6.78], [-15.33, 0.0, 8.34], [-15.33, 2.22, 9.92], [-13.42, 1.11, 12.95], [0.0, 0.0, 14.53], [-15.34, 2.21, 16.1], [-13.42, 1.11, 19.17], [0.0, 0.0, 20.75], [-15.34, 2.21, 22.32], [-13.41, 1.1, 25.36], [-1.92, 9.95, 26.9], [-15.36, 2.18, 28.46], [-15.33, 4.43, 6.78], [-1.91, 3.32, 8.34], [-1.91, 5.54, 9.92], [-15.34, 4.43, 12.95], [-1.92, 3.32, 14.53], [-1.92, 5.53, 16.1], [-15.34, 4.43, 19.17], [-1.92, 3.32, 20.75], [-1.92, 5.53, 22.32], [-15.34, 4.43, 25.35], [-1.92, 3.31, 26.89], [-1.91, 5.51, 28.51], [-1.91, 7.75, 6.78], [-3.83, 6.64, 8.34], [-3.83, 8.86, 9.92], [-1.92, 7.75, 12.95], [-3.83, 6.64, 14.53], [-3.83, 8.86, 16.1], [-1.92, 7.75, 19.17], [-3.83, 6.64, 20.75], [-3.83, 8.86, 22.32], [-1.93, 7.73, 25.37], [-3.84, 6.63, 26.97], [-3.85, 8.88, 28.49], [-15.38, 7.07, 49.22], [-14.01, 0.43, 48.02], [-14.18, 6.3, 47.63], [-16.1, 8.3, 47.63], [-2.86, 8.19, 47.27], [-14.89, 7.54, 46.05], [-13.43, 0.96, 44.37], [-2.45, 8.3, 43.23], [-4.53, 8.2, 42.79], [-2.61, 6.22, 42.79], [-14.28, 8.11, 42.36], [-1.37, 5.49, 41.22], [-1.98, 8.88, 39.55], [-14.01, 8.24, 38.42], [-16.09, 8.15, 37.98], [-14.17, 6.16, 37.98], [-16.25, 6.06, 37.54], [-16.77, 9.41, 36.4], [-13.33, 8.75, 34.73], [-15.79, 6.16, 33.57], [-2.54, 6.02, 33.13], [-4.45, 8.03, 33.05], [-16.12, 9.96, 32.74], [-3.21, 7.22, 31.51], [-9.63, 9.07, 49.22], [-8.26, 2.42, 48.02], [-8.43, 8.3, 47.63], [-8.43, 0.33, 47.63], [-10.53, 0.22, 47.27], [-9.14, 9.53, 46.05], [-7.68, 2.95, 44.37], [-10.12, 0.33, 43.23], [-12.2, 0.23, 42.79], [-12.2, 8.21, 42.79], [-6.61, 0.14, 42.36], [-10.96, 7.48, 41.22], [-9.65, 0.91, 39.55], [-6.34, 0.27, 38.42], [-8.42, 0.18, 37.98], [-8.41, 8.15, 37.98], [-10.5, 8.06, 37.54], [-9.1, 1.44, 36.4], [-5.62, 0.74, 34.74], [-10.01, 8.16, 33.5], [-12.11, 8.04, 33.12], [-12.12, 0.06, 33.17], [-8.49, 1.95, 32.86], [-12.85, 9.3, 31.57], [-1.96, 1.1, 49.22], [-2.51, 4.41, 48.02], [-0.76, 0.33, 47.63], [-2.68, 2.32, 47.63], [-4.77, 2.21, 47.27], [-1.47, 1.56, 46.05], [-1.93, 4.95, 44.37], [-4.37, 2.32, 43.23], [-6.45, 2.22, 42.79], [-4.53, 0.24, 42.79], [-0.86, 2.13, 42.36], [-5.21, 9.47, 41.22], [-3.9, 2.9, 39.55], [-0.59, 2.27, 38.42], [-2.67, 2.17, 37.98], [-0.74, 0.18, 37.98], [-2.83, 0.09, 37.54], [-3.35, 3.44, 36.4], [-15.27, 2.79, 34.77], [-2.36, 0.17, 33.37], [-4.47, 0.03, 33.08], [-6.39, 2.01, 33.22], [-2.68, 3.93, 32.73], [-5.29, 1.28, 31.55], [-11.54, 3.09, 49.22], [-12.09, 6.41, 48.02], [-10.35, 2.32, 47.63], [-12.26, 4.32, 47.63], [-14.36, 4.21, 47.27], [-11.06, 3.55, 46.05], [-11.52, 6.94, 44.37], [-13.95, 4.31, 43.23], [-16.04, 4.21, 42.79], [-14.11, 2.23, 42.79], [-10.45, 4.12, 42.36], [-12.88, 1.5, 41.22], [-13.48, 4.89, 39.55], [-10.17, 4.26, 38.42], [-12.25, 4.16, 37.98], [-10.33, 2.18, 37.98], [-12.41, 2.08, 37.54], [-12.93, 5.43, 36.4], [-9.54, 4.83, 34.81], [-11.93, 2.15, 33.6], [-14.02, 2.07, 33.19], [-15.93, 4.06, 33.19], [-12.24, 5.96, 32.68], [-14.66, 3.37, 31.63], [-5.79, 5.08, 49.22], [-6.34, 8.4, 48.02], [-4.6, 4.31, 47.63], [-6.51, 6.31, 47.63], [-8.61, 6.2, 47.27], [-5.31, 5.55, 46.05], [-5.76, 8.93, 44.37], [-8.2, 6.3, 43.23], [-10.29, 6.21, 42.79], [-8.36, 4.22, 42.79], [-4.69, 6.12, 42.36], [-7.13, 3.5, 41.22], [-7.73, 6.88, 39.55], [-4.42, 6.25, 38.42], [-6.5, 6.15, 37.98], [-4.58, 4.17, 37.98], [-6.66, 4.07, 37.54], [-7.17, 7.43, 36.4], [-3.78, 6.81, 34.68], [-6.18, 4.09, 33.66], [-8.28, 4.03, 33.28], [-10.17, 6.06, 33.16], [-6.53, 7.92, 32.63], [-8.89, 5.26, 31.66]], "relaxed_positions_A": [[-9.58, 1.11, 6.78], [-11.5, 0.0, 8.34], [-11.5, 2.22, 9.92], [-9.59, 1.11, 12.95], [-11.5, 0.0, 14.53], [-11.5, 2.21, 16.1], [-9.59, 1.11, 19.17], [-11.5, 0.0, 20.75], [-11.5, 2.21, 22.32], [-9.6, 1.1, 25.37], [-13.43, 9.95, 26.95], [-11.51, 2.21, 28.52], [-11.5, 4.43, 6.78], [-13.41, 3.32, 8.34], [-13.42, 5.54, 9.92], [-11.5, 4.43, 12.95], [-13.42, 3.32, 14.53], [-13.42, 5.53, 16.1], [-11.5, 4.43, 19.17], [-13.42, 3.32, 20.75], [-13.42, 5.53, 22.32], [-11.52, 4.39, 25.33], [-13.42, 3.31, 26.93], [-13.41, 5.53, 28.49], [-13.41, 7.75, 6.78], [-15.33, 6.64, 8.34], [-15.33, 8.86, 9.92], [-13.42, 7.75, 12.95], [-15.34, 6.64, 14.53], [-15.34, 8.86, 16.1], [-13.42, 7.75, 19.17], [-15.34, 6.64, 20.75], [-15.34, 8.86, 22.32], [-13.45, 7.76, 25.35], [-15.34, 6.63, 26.95], [-15.35, 8.85, 28.51], [-5.74, 1.11, 6.78], [-7.66, 0.0, 8.34], [-7.66, 2.22, 9.92], [-5.75, 1.11, 12.95], [-7.67, 0.0, 14.53], [-7.67, 2.21, 16.1], [-5.75, 1.11, 19.17], [-7.67, 0.0, 20.75], [-7.67, 2.21, 22.32], [-5.76, 1.12, 25.36], [-9.58, 9.96, 26.92], [-7.68, 2.21, 28.52], [-7.66, 4.43, 6.78], [-9.58, 3.32, 8.34], [-9.58, 5.54, 9.92], [-7.67, 4.43, 12.95], [-9.59, 3.32, 14.53], [-9.59, 5.53, 16.1], [-7.67, 4.43, 19.17], [-9.59, 3.32, 20.75], [-9.59, 5.53, 22.32], [-7.67, 4.42, 25.36], [-9.59, 3.31, 26.93], [-9.63, 5.55, 28.43], [-9.58, 7.75, 6.78], [-11.5, 6.64, 8.34], [-11.5, 8.86, 9.92], [-9.59, 7.75, 12.95], [-11.5, 6.64, 14.53], [-11.5, 8.86, 16.1], [-9.59, 7.75, 19.17], [-11.5, 6.64, 20.75], [-11.5, 8.86, 22.32], [-9.58, 7.76, 25.32], [-11.51, 6.63, 26.85], [-11.49, 8.82, 28.46], [-1.91, 1.11, 6.78], [-3.83, 0.0, 8.34], [-3.83, 2.22, 9.92], [-1.92, 1.11, 12.95], [-3.83, 0.0, 14.53], [-3.83, 2.21, 16.1], [-1.92, 1.11, 19.17], [-3.83, 0.0, 20.75], [-3.83, 2.21, 22.32], [-1.93, 1.1, 25.32], [-3.84, 0.0, 26.91], [-3.81, 2.22, 28.48], [-3.83, 4.43, 6.78], [-5.74, 3.32, 8.34], [-5.75, 5.54, 9.92], [-3.83, 4.43, 12.95], [-5.75, 3.32, 14.53], [-5.75, 5.53, 16.1], [-3.83, 4.43, 19.17], [-5.75, 3.32, 20.75], [-5.75, 5.53, 22.32], [-3.86, 4.44, 25.37], [-5.76, 3.32, 26.95], [-5.78, 5.54, 28.52], [-5.74, 7.75, 6.78], [-7.66, 6.64, 8.34], [-7.66, 8.86, 9.92], [-5.75, 7.75, 12.95], [-7.67, 6.64, 14.53], [-7.67, 8.86, 16.1], [-5.75, 7.75, 19.17], [-7.67, 6.64, 20.75], [-7.67, 8.86, 22.32], [-5.74, 7.74, 25.36], [-7.68, 6.64, 26.91], [-7.67, 8.85, 28.49], [-13.41, 1.11, 6.78], [-15.33, 0.0, 8.34], [-15.33, 2.22, 9.92], [-13.42, 1.11, 12.95], [0.0, 0.0, 14.53], [-15.34, 2.21, 16.1], [-13.42, 1.11, 19.17], [0.0, 0.0, 20.75], [-15.34, 2.21, 22.32], [-13.41, 1.1, 25.36], [-1.92, 9.95, 26.9], [-15.36, 2.18, 28.46], [-15.33, 4.43, 6.78], [-1.91, 3.32, 8.34], [-1.91, 5.54, 9.92], [-15.34, 4.43, 12.95], [-1.92, 3.32, 14.53], [-1.92, 5.53, 16.1], [-15.34, 4.43, 19.17], [-1.92, 3.32, 20.75], [-1.92, 5.53, 22.32], [-15.34, 4.43, 25.35], [-1.92, 3.31, 26.89], [-1.91, 5.51, 28.51], [-1.91, 7.75, 6.78], [-3.83, 6.64, 8.34], [-3.83, 8.86, 9.92], [-1.92, 7.75, 12.95], [-3.83, 6.64, 14.53], [-3.83, 8.86, 16.1], [-1.92, 7.75, 19.17], [-3.83, 6.64, 20.75], [-3.83, 8.86, 22.32], [-1.93, 7.73, 25.37], [-3.84, 6.63, 26.97], [-3.85, 8.88, 28.49], [-15.38, 7.07, 49.22], [-14.01, 0.43, 48.02], [-14.18, 6.3, 47.63], [-16.1, 8.3, 47.63], [-2.86, 8.19, 47.27], [-14.89, 7.54, 46.05], [-13.43, 0.96, 44.37], [-2.45, 8.3, 43.23], [-4.53, 8.2, 42.79], [-2.61, 6.22, 42.79], [-14.28, 8.11, 42.36], [-1.37, 5.49, 41.22], [-1.98, 8.88, 39.55], [-14.01, 8.24, 38.42], [-16.09, 8.15, 37.98], [-14.17, 6.16, 37.98], [-16.25, 6.06, 37.54], [-16.77, 9.41, 36.4], [-13.33, 8.75, 34.73], [-15.79, 6.16, 33.57], [-2.54, 6.02, 33.13], [-4.45, 8.03, 33.05], [-16.12, 9.96, 32.74], [-3.21, 7.22, 31.51], [-9.63, 9.07, 49.22], [-8.26, 2.42, 48.02], [-8.43, 8.3, 47.63], [-8.43, 0.33, 47.63], [-10.53, 0.22, 47.27], [-9.14, 9.53, 46.05], [-7.68, 2.95, 44.37], [-10.12, 0.33, 43.23], [-12.2, 0.23, 42.79], [-12.2, 8.21, 42.79], [-6.61, 0.14, 42.36], [-10.96, 7.48, 41.22], [-9.65, 0.91, 39.55], [-6.34, 0.27, 38.42], [-8.42, 0.18, 37.98], [-8.41, 8.15, 37.98], [-10.5, 8.06, 37.54], [-9.1, 1.44, 36.4], [-5.62, 0.74, 34.74], [-10.01, 8.16, 33.5], [-12.11, 8.04, 33.12], [-12.12, 0.06, 33.17], [-8.49, 1.95, 32.86], [-12.85, 9.3, 31.57], [-1.96, 1.1, 49.22], [-2.51, 4.41, 48.02], [-0.76, 0.33, 47.63], [-2.68, 2.32, 47.63], [-4.77, 2.21, 47.27], [-1.47, 1.56, 46.05], [-1.93, 4.95, 44.37], [-4.37, 2.32, 43.23], [-6.45, 2.22, 42.79], [-4.53, 0.24, 42.79], [-0.86, 2.13, 42.36], [-5.21, 9.47, 41.22], [-3.9, 2.9, 39.55], [-0.59, 2.27, 38.42], [-2.67, 2.17, 37.98], [-0.74, 0.18, 37.98], [-2.83, 0.09, 37.54], [-3.35, 3.44, 36.4], [-15.27, 2.79, 34.77], [-2.36, 0.17, 33.37], [-4.47, 0.03, 33.08], [-6.39, 2.01, 33.22], [-2.68, 3.93, 32.73], [-5.29, 1.28, 31.55], [-11.54, 3.09, 49.22], [-12.09, 6.41, 48.02], [-10.35, 2.32, 47.63], [-12.26, 4.32, 47.63], [-14.36, 4.21, 47.27], [-11.06, 3.55, 46.05], [-11.52, 6.94, 44.37], [-13.95, 4.31, 43.23], [-16.04, 4.21, 42.79], [-14.11, 2.23, 42.79], [-10.45, 4.12, 42.36], [-12.88, 1.5, 41.22], [-13.48, 4.89, 39.55], [-10.17, 4.26, 38.42], [-12.25, 4.16, 37.98], [-10.33, 2.18, 37.98], [-12.41, 2.08, 37.54], [-12.93, 5.43, 36.4], [-9.54, 4.83, 34.81], [-11.93, 2.15, 33.6], [-14.02, 2.07, 33.19], [-15.93, 4.06, 33.19], [-12.24, 5.96, 32.68], [-14.66, 3.37, 31.63], [-5.79, 5.08, 49.22], [-6.34, 8.4, 48.02], [-4.6, 4.31, 47.63], [-6.51, 6.31, 47.63], [-8.61, 6.2, 47.27], [-5.31, 5.55, 46.05], [-5.76, 8.93, 44.37], [-8.2, 6.3, 43.23], [-10.29, 6.21, 42.79], [-8.36, 4.22, 42.79], [-4.69, 6.12, 42.36], [-7.13, 3.5, 41.22], [-7.73, 6.88, 39.55], [-4.42, 6.25, 38.42], [-6.5, 6.15, 37.98], [-4.58, 4.17, 37.98], [-6.66, 4.07, 37.54], [-7.17, 7.43, 36.4], [-3.78, 6.81, 34.68], [-6.18, 4.09, 33.66], [-8.28, 4.03, 33.28], [-10.17, 6.06, 33.16], [-6.53, 7.92, 32.63], [-8.89, 5.26, 31.66]], "largest_force_eV_per_A": 0.067}, "run_times": ["structure search with the learned potential PET-MAD and D3 (264 atoms): 636 s on 16 vCPUs (AMD EPYC).", "r²SCAN+rVV10 potentials and edges of a bulk crystal in our DFT code, 2 runs (3 to 6 atoms): 4 to 5 s each on 16 vCPUs (AMD EPYC, Intel Xeon).", "HSE06 band edges of a bulk crystal in our DFT code, 2 runs (3 to 6 atoms): 6 to 7 s each on 16 vCPUs (AMD EPYC).", "r²SCAN+rVV10 relaxation of a slab in our DFT code, 3 runs (120 to 264 atoms): 100 to 462 s each on 16 vCPUs (AMD EPYC, Intel Xeon).", "r²SCAN+rVV10 single point of a slab in our DFT code, 3 runs (120 to 264 atoms): 52 to 539 s each on 16 vCPUs (AMD EPYC)."]}